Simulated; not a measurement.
{"material": "Pm-3m BaZrO₃(100) on R3m InSe(0001)", "family": "junctions of semiconductors and insulators", "design": {"substrate": "InSe R3m", "film": "BaZrO3", "fit": 1}, "method": "One abrupt interface between two stoichiometric slabs in vacuum, at 0 K, with the film strained to the substrate. Indices are on the axes of each space group's standard setting. Each crystal was relaxed beforehand in r²SCAN+rVV10 in VASP. The learned potential PET-MAD ranked its faces and endings, and with D3 chose the arrangement, and but for magnetic metals and some other magnets set the film's thinning and inner displacements and each slab's far face, which DFT holds as they are. r²SCAN+rVV10 in our DFT code (PAW, 480 eV, dipole correction) relaxed up to 6 Å on each side of the interface, and the same atoms of each slab alone, for up to three pairs of endings. The values are those of the pair with the highest work of separation less the cost of its two cuts, which is the potential's less what the bare slabs gain in DFT. Band edges are those of the unstrained bulk crystals in HSE06, plus any spin–orbit shift from r²SCAN in VASP, lined up by the atoms' potentials in each slab's middle, and followed to the interface along any field there.", "check_against_measurements": {"summary": "The valence offsets were compared with published measurements on 103 pairs, whatever face was measured, and the conduction offsets on 40, many of them derived from measured gaps. They were 0.91 and 0.93 eV off (root mean square). Half of the valence offsets were within 0.38 eV, but 19 missed by over 1 eV, and the worst by 3.9 eV. Sorted afterwards, those with a face that is said to be made neutral by a partly filled plane, or with a warning of a field, did no better than predicting no change, and those with a gap of over 6 eV were about 1.2 eV off. The work and the dipole are unchecked. About a fifth of the library was added after this comparison: most of its magnets, ordered alloys and semimetals, every crystal of over 24 atoms, and those with Pr, Nd or a noble gas.", "properties": {"valence offset": {"bar": "missed, with a mean error in a change of 0.92 eV, against a bar of 0.35 and 1.76 for predicting no change", "least_change_taken_as_resolved": "0.95 eV"}, "conduction offset": {"bar": "missed, with a mean error in a change of 0.70 eV, against a bar of 0.35 and 1.42 for predicting no change", "least_change_taken_as_resolved": "0.95 eV"}}}, "known_limit": "Our DFT code often warns that a k-mesh, which is shifted off Γ, lacks the crystal's symmetry. For 107 bulk crystals with that warning, the HSE06 gaps were within 0.1 eV of VASP's. Its effect on the slabs is untested.", "warnings": ["Nothing tests how far the two crystals would react in time, or whether this interface could be grown. Other faces, endings or oxygen contents can give very different values."], "substrate": {"formula": "InSe", "space_group": "R3m", "lattice_lengths_A": [4.022, 4.022, 25.297], "face": "(0001)", "cells_in_the_ending": 1, "outer_planes_before_relaxing": "Se, In at 1.3 Å", "on_the_relaxed_bare_face": "each element's outermost atom lies at a depth of 0.0 Å for Se and 1.3 Å for In", "hse06_gap_eV": 1.12, "r2scan_rvv10_gap_without_spin_orbit_coupling_eV": 0.8, "spin_orbit_coupling_included": true, "bare_ionisation_energy_eV": 5.68, "bare_electron_affinity_eV": 4.55}, "film": {"formula": "BaZrO3", "space_group": "Pm-3m", "lattice_lengths_A": [4.195, 4.195, 4.195], "face": "(100)", "cells_in_the_ending": 1, "outer_planes_before_relaxing": "ZrO₂, BaO at 2.1 Å", "on_the_relaxed_bare_face": "each element's outermost atom lies at a depth of 0.0 Å for O, 0.2 Å for Zr and 2.2 Å for Ba", "note": "The lattice lengths are the unstrained crystal's, and the bare levels the strained film's.", "hse06_gap_eV": 4.68, "r2scan_rvv10_gap_without_spin_orbit_coupling_eV": 3.74, "spin_orbit_coupling_included": true, "bare_ionisation_energy_eV": 6.68, "bare_electron_affinity_eV": 2.0}, "fit": "5 cells of BaZrO₃(100) on 6 of InSe(0001), with [010] along [1-210], in 84.1 Å² and 197 atoms; the film is strained by −0.4% and −4.1% in the plane and +1.4% along its normal", "values": {"valence_offset_eV": -0.84, "conduction_offset_eV": 2.71, "work_of_separation_J_per_m2": 0.34, "shortest_distance_across_A": 3.24, "interface_dipole_eV": 0.16, "alignment": "straddling (type I), with the lower conduction edge in InSe and the higher valence edge in InSe"}, "standard_errors": {}, "definitions": {"valence_offset_eV": "The film's valence edge less the substrate's.", "conduction_offset_eV": "The film's conduction edge less the substrate's.", "work_of_separation_J_per_m2": "The energy to part the interface into two relaxed slabs, with the film still strained.", "shortest_distance_across_A": "The shortest distance between an atom of the substrate and one of the film.", "interface_dipole_eV": "How far joining raises the film's levels against the substrate's, from where a common vacuum level puts them."}, "search": ["the learned potential PET-MAD, with D3's dispersion, relaxed 32 placings of 2 pairs of endings, and has a work of separation of 0.44 J/m² for this one", "InSe ends, before relaxing and in one cell of its face, in Se, In at 1.3 Å", "BaZrO₃ ends, before relaxing and in one cell of its face, in ZrO₂, BaO at 2.1 Å"], "other_endings": ["in the same DFT with BaZrO₃ ending in BaO, ZrO₂ at 2.1 Å, which ranks 0.03 J/m² behind: valence offset +0.39 eV, conduction offset +3.94 eV, dipole −0.63 eV and work of separation 0.31 J/m², with a bare ionisation energy of 4.66 eV for BaZrO₃ and O–Se nearest across (its joined cell's furthest atom, of Ba, moved 0.15 Å; less sure, for a field in a slab and charge in r²SCAN's own bands)"], "bonding": "shortest distance across 3.24 Å (O–Se, the film's atom first); contacts within 1.17 times their covalent radii and 0.7 Å of both atoms' shortest: Zr–Se 3.6 per nm² at 3.26–3.30 Å", "structure": {"cell_A": [[4.022, 0.0, 0.0], [0.0, 20.899, 0.0], [0.0, 0.0, 57.6]], "symbols": "Se In In Se Se In In Se Se In In Se Se In In Se Se In In Se Se In In Se Se In In Se Se In In Se Se In In Se Se In In Se Se In In Se Se In In Se Se In In Se Se In In Se Se In In Se Se In In Se Se In In Se Se In In Se Ba O Zr O O Ba O Zr O O Ba O Zr O O Ba O Zr O O Ba O Zr O O Ba O Zr O O Ba O Zr O O Ba O Zr O O Ba O Zr O O Ba O Zr O O Ba O Zr O O Ba O Zr O O Ba O Zr O O Ba O Zr O O Ba O Zr O O Ba O Zr O O Ba O Zr O O Ba O Zr O O Ba O Zr O O Ba O Zr O O Ba O Zr O O Ba O Zr O O Ba O Zr O O Ba O Zr O O Ba O Zr O O", "substrate_atoms": 72, "positions_from_the_learned_potential_A": [[2.02, 3.49, 6.66], [0.0, 2.33, 7.93], [4.02, 2.32, 10.73], [4.02, 0.0, 12.0], [4.02, 2.32, 15.1], [2.01, 1.16, 16.37], [2.01, 1.16, 19.16], [4.02, 2.32, 20.43], [2.01, 1.16, 23.53], [4.02, 0.0, 24.79], [1.99, 3.43, 27.56], [2.03, 1.14, 28.87], [0.0, 6.97, 6.66], [2.02, 5.81, 7.93], [2.01, 5.81, 10.73], [2.01, 3.48, 12.0], [2.01, 5.81, 15.1], [0.0, 4.64, 16.37], [4.02, 4.64, 19.16], [2.01, 5.81, 20.43], [4.02, 4.64, 23.53], [2.01, 3.48, 24.78], [0.07, 6.88, 27.58], [3.99, 4.57, 28.85], [2.02, 10.46, 6.66], [0.0, 9.29, 7.93], [4.02, 9.29, 10.73], [4.02, 6.97, 12.0], [4.02, 9.29, 15.1], [2.01, 8.13, 16.37], [2.01, 8.13, 19.16], [4.02, 9.29, 20.43], [2.01, 8.13, 23.53], [0.0, 6.96, 24.79], [1.96, 10.42, 27.61], [2.1, 8.06, 28.86], [0.0, 13.94, 6.66], [2.02, 12.78, 7.93], [2.01, 12.77, 10.73], [2.01, 10.45, 12.0], [2.01, 12.77, 15.1], [0.0, 11.61, 16.37], [4.02, 11.61, 19.16], [2.01, 12.77, 20.43], [4.02, 11.61, 23.53], [2.0, 10.45, 24.8], [0.05, 13.97, 27.61], [3.93, 11.63, 28.89], [2.02, 17.42, 6.66], [0.0, 16.26, 7.93], [4.02, 16.25, 10.73], [4.02, 13.93, 12.0], [4.02, 16.25, 15.1], [2.01, 15.09, 16.37], [2.01, 15.09, 19.16], [4.02, 16.25, 20.43], [2.01, 15.09, 23.53], [0.01, 13.94, 24.8], [2.01, 17.49, 27.57], [2.1, 15.17, 28.87], [0.0, 0.01, 6.66], [2.02, 19.74, 7.93], [2.01, 19.74, 10.73], [2.01, 17.42, 12.0], [2.01, 19.74, 15.1], [0.0, 18.58, 16.37], [4.02, 18.58, 19.16], [2.01, 19.74, 20.43], [4.02, 18.58, 23.53], [2.01, 17.42, 24.79], [0.02, 0.02, 27.57], [4.0, 18.61, 28.86], [0.87, 1.31, 50.83], [2.87, 20.11, 50.94], [2.87, 20.11, 48.87], [0.86, 20.09, 48.83], [2.87, 1.3, 48.87], [0.86, 1.31, 46.69], [2.88, 20.12, 46.7], [2.87, 20.12, 44.59], [0.86, 20.12, 44.59], [2.87, 1.31, 44.59], [0.86, 1.31, 42.46], [2.87, 20.12, 42.46], [2.87, 20.12, 40.34], [0.86, 20.12, 40.34], [2.87, 1.31, 40.34], [0.86, 1.31, 38.21], [2.87, 20.12, 38.21], [2.87, 20.11, 36.09], [0.86, 20.11, 36.1], [2.88, 1.3, 36.12], [0.88, 1.31, 33.91], [2.88, 20.09, 33.96], [2.88, 20.1, 31.94], [0.87, 20.15, 31.77], [2.9, 1.31, 32.1], [0.87, 18.03, 50.83], [2.87, 15.93, 50.94], [2.87, 15.94, 48.87], [0.86, 15.92, 48.83], [2.87, 18.02, 48.87], [0.86, 18.03, 46.69], [2.88, 15.94, 46.7], [2.87, 15.94, 44.59], [0.86, 15.94, 44.59], [2.87, 18.03, 44.59], [0.86, 18.03, 42.46], [2.87, 15.94, 42.46], [2.87, 15.94, 40.34], [0.86, 15.94, 40.34], [2.87, 18.03, 40.34], [0.86, 18.03, 38.21], [2.87, 15.94, 38.21], [2.87, 15.93, 36.09], [0.86, 15.96, 36.11], [2.87, 18.03, 36.12], [0.85, 18.01, 33.91], [2.85, 15.91, 33.97], [2.85, 15.92, 31.92], [0.83, 15.96, 31.88], [2.85, 18.02, 32.04], [0.87, 13.85, 50.83], [2.87, 11.75, 50.94], [2.87, 11.76, 48.87], [0.86, 11.74, 48.83], [2.87, 13.84, 48.87], [0.86, 13.85, 46.69], [2.88, 11.76, 46.7], [2.87, 11.76, 44.59], [0.86, 11.76, 44.59], [2.87, 13.85, 44.59], [0.86, 13.85, 42.46], [2.87, 11.76, 42.46], [2.87, 11.76, 40.34], [0.86, 11.76, 40.34], [2.87, 13.85, 40.34], [0.86, 13.85, 38.21], [2.87, 11.76, 38.21], [2.88, 11.75, 36.09], [0.87, 11.77, 36.14], [2.88, 13.85, 36.13], [0.87, 13.83, 33.92], [2.9, 11.75, 33.99], [2.91, 11.75, 31.94], [0.9, 11.76, 32.06], [2.88, 13.83, 32.0], [0.87, 9.67, 50.83], [2.87, 7.57, 50.94], [2.87, 7.58, 48.87], [0.86, 7.56, 48.83], [2.87, 9.66, 48.87], [0.86, 9.67, 46.69], [2.88, 7.58, 46.7], [2.87, 7.58, 44.59], [0.86, 7.58, 44.59], [2.87, 9.67, 44.59], [0.86, 9.67, 42.46], [2.87, 7.58, 42.46], [2.87, 7.58, 40.34], [0.86, 7.58, 40.34], [2.87, 9.67, 40.34], [0.86, 9.67, 38.21], [2.87, 7.58, 38.21], [2.87, 7.58, 36.09], [0.86, 7.56, 36.13], [2.88, 9.67, 36.13], [0.86, 9.67, 33.91], [2.85, 7.59, 33.97], [2.84, 7.58, 31.92], [0.83, 7.58, 31.97], [2.88, 9.68, 31.97], [0.87, 5.49, 50.83], [2.87, 3.39, 50.94], [2.87, 3.4, 48.87], [0.86, 3.38, 48.83], [2.87, 5.48, 48.87], [0.86, 5.49, 46.69], [2.88, 3.4, 46.7], [2.87, 3.4, 44.59], [0.86, 3.4, 44.59], [2.87, 5.49, 44.59], [0.86, 5.49, 42.46], [2.87, 3.4, 42.46], [2.87, 3.4, 40.34], [0.86, 3.4, 40.34], [2.87, 5.49, 40.34], [0.86, 5.49, 38.21], [2.87, 3.4, 38.21], [2.88, 3.4, 36.09], [0.87, 3.37, 36.11], [2.87, 5.48, 36.13], [0.86, 5.5, 33.89], [2.89, 3.43, 33.97], [2.9, 3.39, 31.94], [0.89, 3.38, 31.85], [2.86, 5.5, 32.01]], "relaxed_positions_A": [[2.02, 3.49, 6.66], [0.0, 2.33, 7.93], [4.02, 2.32, 10.73], [4.02, 0.0, 12.0], [4.02, 2.32, 15.1], [2.01, 1.16, 16.37], [2.01, 1.16, 19.16], [4.02, 2.32, 20.43], [2.01, 1.16, 23.53], [4.02, 0.0, 24.81], [2.0, 3.46, 27.58], [2.01, 1.15, 28.87], [0.0, 6.97, 6.66], [2.02, 5.81, 7.93], [2.01, 5.81, 10.73], [2.01, 3.48, 12.0], [2.01, 5.81, 15.1], [0.0, 4.64, 16.37], [4.02, 4.64, 19.16], [2.01, 5.81, 20.43], [4.02, 4.64, 23.53], [2.01, 3.48, 24.8], [0.02, 6.91, 27.58], [4.0, 4.61, 28.86], [2.02, 10.46, 6.66], [0.0, 9.29, 7.93], [4.02, 9.29, 10.73], [4.02, 6.97, 12.0], [4.02, 9.29, 15.1], [2.01, 8.13, 16.37], [2.01, 8.13, 19.16], [4.02, 9.29, 20.43], [2.01, 8.13, 23.53], [0.01, 6.96, 24.79], [1.98, 10.43, 27.59], [2.05, 8.1, 28.83], [0.0, 13.94, 6.66], [2.02, 12.78, 7.93], [2.01, 12.77, 10.73], [2.01, 10.45, 12.0], [2.01, 12.77, 15.1], [0.0, 11.61, 16.37], [4.02, 11.61, 19.16], [2.01, 12.77, 20.43], [4.02, 11.61, 23.53], [2.0, 10.45, 24.8], [0.01, 13.97, 27.59], [3.96, 11.62, 28.84], [2.02, 17.42, 6.66], [0.0, 16.26, 7.93], [4.02, 16.25, 10.73], [4.02, 13.93, 12.0], [4.02, 16.25, 15.1], [2.01, 15.09, 16.37], [2.01, 15.09, 19.16], [4.02, 16.25, 20.43], [2.01, 15.09, 23.53], [0.01, 13.94, 24.8], [2.01, 17.47, 27.58], [2.05, 15.14, 28.85], [0.0, 0.01, 6.66], [2.02, 19.74, 7.93], [2.01, 19.74, 10.73], [2.01, 17.42, 12.0], [2.01, 19.74, 15.1], [0.0, 18.58, 16.37], [4.02, 18.58, 19.16], [2.01, 19.74, 20.43], [4.02, 18.58, 23.53], [2.01, 17.43, 24.8], [-0.0, 0.01, 27.59], [4.01, 18.59, 28.87], [0.87, 1.31, 50.85], [2.87, 20.11, 50.96], [2.88, 20.12, 48.89], [0.87, 20.1, 48.84], [2.88, 1.3, 48.89], [0.87, 1.31, 46.7], [2.88, 20.12, 46.72], [2.88, 20.12, 44.6], [0.87, 20.12, 44.6], [2.88, 1.31, 44.6], [0.87, 1.31, 42.48], [2.88, 20.12, 42.48], [2.88, 20.12, 40.35], [0.87, 20.12, 40.35], [2.88, 1.31, 40.35], [0.87, 1.31, 38.23], [2.88, 20.12, 38.23], [2.88, 20.11, 36.12], [0.87, 20.12, 36.07], [2.88, 1.31, 36.13], [0.88, 1.31, 33.93], [2.88, 20.1, 33.97], [2.88, 20.12, 31.95], [0.87, 20.14, 31.66], [2.9, 1.31, 32.11], [0.87, 18.03, 50.85], [2.87, 15.93, 50.96], [2.88, 15.94, 48.89], [0.87, 15.92, 48.84], [2.88, 18.02, 48.89], [0.87, 18.03, 46.7], [2.88, 15.94, 46.72], [2.88, 15.94, 44.6], [0.87, 15.94, 44.6], [2.88, 18.03, 44.6], [0.87, 18.03, 42.48], [2.88, 15.94, 42.48], [2.88, 15.94, 40.35], [0.87, 15.94, 40.35], [2.88, 18.03, 40.35], [0.87, 18.03, 38.23], [2.88, 15.94, 38.23], [2.88, 15.93, 36.12], [0.86, 15.95, 36.08], [2.88, 18.03, 36.14], [0.86, 18.01, 33.93], [2.86, 15.92, 33.97], [2.86, 15.93, 31.95], [0.84, 15.97, 31.76], [2.86, 18.03, 32.06], [0.87, 13.85, 50.85], [2.87, 11.75, 50.96], [2.88, 11.76, 48.89], [0.87, 11.74, 48.84], [2.88, 13.84, 48.89], [0.87, 13.85, 46.7], [2.88, 11.76, 46.72], [2.88, 11.76, 44.6], [0.87, 11.76, 44.6], [2.88, 13.85, 44.6], [0.87, 13.85, 42.48], [2.88, 11.76, 42.48], [2.88, 11.76, 40.35], [0.87, 11.76, 40.35], [2.88, 13.85, 40.35], [0.87, 13.85, 38.23], [2.88, 11.76, 38.23], [2.88, 11.76, 36.12], [0.87, 11.77, 36.1], [2.88, 13.85, 36.14], [0.87, 13.84, 33.93], [2.9, 11.75, 33.99], [2.9, 11.76, 31.96], [0.9, 11.77, 31.93], [2.89, 13.85, 32.01], [0.87, 9.67, 50.85], [2.87, 7.57, 50.96], [2.88, 7.58, 48.89], [0.87, 7.56, 48.84], [2.88, 9.66, 48.89], [0.87, 9.67, 46.7], [2.88, 7.58, 46.72], [2.88, 7.58, 44.6], [0.87, 7.58, 44.6], [2.88, 9.67, 44.6], [0.87, 9.67, 42.48], [2.88, 7.58, 42.48], [2.88, 7.58, 40.35], [0.87, 7.58, 40.35], [2.88, 9.67, 40.35], [0.87, 9.67, 38.23], [2.88, 7.58, 38.23], [2.87, 7.58, 36.12], [0.86, 7.57, 36.09], [2.88, 9.67, 36.14], [0.87, 9.67, 33.92], [2.86, 7.59, 33.97], [2.85, 7.58, 31.95], [0.84, 7.56, 31.83], [2.88, 9.67, 31.99], [0.87, 5.49, 50.85], [2.87, 3.39, 50.96], [2.88, 3.4, 48.89], [0.87, 3.38, 48.84], [2.88, 5.48, 48.89], [0.87, 5.49, 46.7], [2.88, 3.4, 46.72], [2.88, 3.4, 44.6], [0.87, 3.4, 44.6], [2.88, 5.49, 44.6], [0.87, 5.49, 42.48], [2.88, 3.4, 42.48], [2.88, 3.4, 40.35], [0.87, 3.4, 40.35], [2.88, 5.49, 40.35], [0.87, 5.49, 38.23], [2.88, 3.4, 38.23], [2.88, 3.4, 36.12], [0.87, 3.39, 36.08], [2.88, 5.49, 36.14], [0.86, 5.5, 33.92], [2.89, 3.42, 33.97], [2.89, 3.4, 31.96], [0.88, 3.37, 31.71], [2.87, 5.49, 32.03]], "largest_force_eV_per_A": 0.053}, "notes_on_the_results": {"warnings": ["In the slab of BaZrO₃, the elements' potentials have shifted from the bulk's by amounts that differ by 0.37 eV, and their mean places its edges."]}, "run_times": ["structure search with the learned potential PET-MAD and D3 (197 atoms): 428 s on 16 vCPUs (AMD EPYC).", "r²SCAN+rVV10 potentials and edges of a bulk crystal in our DFT code, 2 runs (4 to 5 atoms): 5 to 8 s each on 16 vCPUs (AMD EPYC, Intel Xeon).", "HSE06 band edges of a bulk crystal in our DFT code, 2 runs (4 to 5 atoms): 5 to 13 s each on 16 vCPUs (AMD EPYC).", "r²SCAN+rVV10 relaxation of a slab in our DFT code, 5 runs (72 to 197 atoms): 62 to 3,342 s each on 16 vCPUs (AMD EPYC, Intel Xeon).", "r²SCAN+rVV10 single point of a slab in our DFT code, 2 runs (197 atoms): 336 to 683 s each on 60 vCPUs (Intel Xeon).", "r²SCAN+rVV10 single point of a slab in our DFT code, 3 runs (72 to 125 atoms): 88 to 265 s each on 16 vCPUs (AMD EPYC, Intel Xeon)."]}